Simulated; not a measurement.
{"material": "amorphous Ge₂₃Se₇₇", "family": "chalcogenide glasses", "design": {"Ge": 23, "As": 0, "Sb": 0, "Si": 0, "Ga": 0, "chalcogens": {"Se": 100}}, "nominal_atomic_percent": {"Ge": 23, "Se": 77.0}, "method": "One small cell of this glass, which a learned potential quenched from the melt. r²SCAN-D3 in the DFT code relaxed the atoms without spin, in a cell whose volume the potential had set, and HSE06 was run on the result. A gap lies between a cell's highest filled and lowest empty levels at Γ. The gap without tail states leaves about four orbitals per hundred atoms out of each band. The formation energy is from the elements' crystals, with no correction. The quench is many orders of magnitude faster than any real melt's, and the glass has no hydrogen or pores, so a deposited film may be denser or lighter. This composition may crystallise or unmix when it is really melted. In tests r²SCAN-D3 lowered the potential's resting cells by 20 to 75 meV/atom, so the potential's structures are approximate.", "check_against_measurements": "None of these values has been checked against measurements.", "atoms_in_the_cell": {"Ge": 19, "Se": 62}, "shows_crystalline_order": false, "formation_energy_ev_per_atom": -0.114, "r2scan_gap_ev": 0.973, "r2scan_gap_without_tail_states_ev": 1.6, "hse06_gap_ev": 1.554, "hse06_gap_without_tail_states_ev": 2.177, "relaxation": {"converged": true, "steps": 33, "energy_change_ev": -1.74, "largest_force_left_ev_per_angstrom": 0.07}, "structure_from_the_learned_potential": {"cubic_cell_side_angstrom": 13.862, "positions_angstrom": {"Ge": [[8.261, 7.607, 3.677], [8.467, 6.115, 9.946], [13.629, 4.009, 12.216], [8.496, 10.308, 5.158], [12.3, 1.223, 0.036], [3.265, 1.92, 9.218], [2.163, 10.331, 8.968], [7.865, 4.425, 13.068], [3.685, 9.775, 12.055], [11.047, 11.16, 10.304], [2.339, 4.793, 7.069], [9.386, 12.005, 7.867], [6.184, 4.459, 7.728], [8.729, 0.853, 13.802], [13.076, 5.031, 8.748], [0.194, 10.08, 12.098], [5.555, 6.856, 11.863], [1.874, 11.731, 5.843], [6.068, 1.261, 2.068]], "Se": [[5.848, 0.759, 7.208], [5.023, 3.343, 2.55], [5.703, 10.084, 13.276], [4.03, 11.158, 10.171], [6.064, 7.872, 0.1], [1.548, 3.054, 3.411], [2.971, 2.797, 1.534], [3.993, 10.631, 5.974], [9.202, 6.177, 12.207], [2.111, 4.302, 11.792], [0.48, 10.839, 2.678], [0.905, 6.478, 7.891], [12.873, 1.84, 11.677], [1.552, 5.375, 3.715], [9.181, 6.98, 1.566], [6.866, 9.533, 3.611], [10.207, 9.549, 1.23], [3.292, 7.493, 11.499], [9.717, 12.218, 4.38], [3.103, 8.88, 7.298], [0.771, 6.975, 0.01], [2.86, 2.1, 11.657], [1.142, 12.25, 8.027], [5.239, 0.674, 13.777], [5.593, 13.442, 3.71], [9.924, 8.401, 5.158], [2.139, 13.813, 4.736], [5.612, 4.522, 12.301], [9.297, 12.78, 10.099], [6.601, 6.573, 6.673], [3.407, 5.643, 5.124], [4.01, 4.519, 8.859], [5.627, 1.221, 9.47], [9.195, 10.267, 13.208], [12.947, 8.485, 13.555], [13.162, 4.695, 0.602], [8.075, 4.79, 1.56], [12.522, 5.681, 10.945], [12.937, 12.725, 2.577], [7.533, 10.65, 7.303], [7.965, 3.927, 9.2], [10.219, 7.165, 8.68], [2.031, 10.781, 13.412], [11.48, 3.061, 1.286], [8.41, 1.583, 2.164], [8.852, 2.472, 12.092], [1.036, 2.863, 6.561], [11.074, 5.346, 7.46], [10.211, 9.171, 11.314], [7.125, 5.689, 4.527], [0.534, 8.947, 10.05], [0.317, 0.245, 1.139], [11.401, 10.756, 7.983], [6.611, 7.613, 9.86], [0.223, 10.255, 4.926], [12.862, 12.067, 11.552], [9.509, 13.691, 6.203], [13.774, 2.743, 8.684], [3.435, 12.937, 2.977], [6.128, 2.802, 6.011], [7.047, 13.121, 13.232], [10.655, 13.379, 13.81]]}}, "structure_relaxed_by_dft": {"cubic_cell_side_angstrom": 13.862, "positions_angstrom": {"Ge": [[8.543, 7.885, 3.743], [8.48, 6.082, 9.876], [13.403, 3.801, 12.221], [8.623, 10.603, 5.224], [12.309, 0.914, 0.411], [3.233, 1.936, 9.221], [2.495, 10.658, 9.155], [7.867, 4.197, 12.901], [3.551, 9.589, 12.352], [11.074, 11.427, 10.323], [2.372, 4.924, 6.953], [9.553, 12.416, 7.886], [6.151, 4.456, 7.579], [8.705, 0.699, 13.788], [12.91, 4.772, 8.469], [13.84, 9.894, 11.963], [5.571, 6.767, 11.942], [2.06, 11.914, 5.914], [5.969, 1.517, 2.248]], "Se": [[6.453, 0.775, 7.716], [5.022, 3.531, 3.011], [5.344, 9.772, 0.061], [4.006, 11.354, 10.837], [5.88, 7.51, 0.319], [1.489, 3.551, 2.811], [3.322, 3.769, 1.385], [4.005, 10.564, 5.766], [9.179, 5.993, 12.172], [1.883, 4.176, 11.841], [0.527, 10.235, 3.184], [0.753, 6.333, 7.907], [12.888, 1.514, 12.034], [1.309, 5.725, 3.647], [9.623, 7.434, 1.648], [6.984, 9.679, 3.753], [9.796, 9.702, 0.961], [3.377, 7.451, 11.359], [10.041, 12.434, 4.549], [3.353, 9.142, 7.523], [0.289, 6.851, 13.706], [2.764, 1.994, 11.646], [1.848, 12.703, 8.15], [5.216, 1.012, 0.051], [6.046, 13.516, 3.754], [10.187, 8.827, 5.165], [2.385, 13.716, 4.396], [5.573, 4.409, 12.327], [9.448, 13.156, 10.137], [6.36, 6.534, 6.372], [3.231, 5.969, 4.992], [4.041, 4.789, 8.734], [5.45, 1.153, 9.826], [8.592, 9.957, 12.853], [12.418, 8.144, 12.653], [12.82, 4.938, 0.386], [8.379, 4.3, 1.388], [12.066, 4.997, 10.641], [12.948, 11.461, 1.856], [7.684, 11.036, 7.338], [7.885, 3.918, 9.116], [10.123, 7.075, 8.432], [1.642, 10.101, 13.633], [11.703, 2.569, 1.781], [8.415, 2.036, 2.049], [8.834, 2.239, 12.034], [1.269, 2.903, 6.285], [10.935, 5.292, 7.168], [10.033, 9.389, 11.051], [7.477, 5.835, 4.386], [0.75, 9.193, 9.84], [0.286, 13.328, 0.957], [11.557, 11.134, 8.009], [6.645, 7.574, 9.966], [0.058, 10.741, 5.439], [12.914, 12.05, 11.662], [9.52, 0.194, 6.157], [13.785, 2.586, 8.181], [3.985, 12.61, 3.1], [5.787, 2.512, 6.247], [6.812, 13.151, 13.694], [10.506, 13.13, 0.036]]}}, "run_times": ["a learned potential's quench at 0.5 K/ps in LAMMPS, 4 melts to a run, 4 runs (400 atoms): 5,763 to 5,833 s each on 4 vCPUs (AMD EPYC).", "a learned potential's quench of 6 small cells in LAMMPS (79 atoms): 194 s on 4 vCPUs (AMD EPYC).", "r²SCAN-D3 relaxation, 6 runs (79 to 81 atoms): 131 to 389 s each on 16 vCPUs (AMD EPYC, Intel Xeon).", "r²SCAN-D3 single point, 6 runs (79 to 81 atoms): 7 to 13 s each on 16 vCPUs (AMD EPYC, Intel Xeon).", "HSE06 single point, 6 runs (79 to 81 atoms): 31 to 54 s each on 16 vCPUs (AMD EPYC, Intel Xeon)."]}